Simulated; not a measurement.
{"formula": "Fr2NaMnAs2", "space_group": "Ibam", "property": "magnetic ground state among collinear orders", "method": {"name": "r²SCAN+rVV10", "program": "dft", "known_error": "On metals of V to Ni other than oxides and halides in our tests, it told rightly whether a magnet has a net moment or is an antiferromagnet in 82 of 96, made strong magnets' net moments 14% too large on average, and gave moments to 13 of 22 that have no magnetic order."}, "notes": ["The moments are spins alone, and a site's is that within a sphere whose radius is about 0.4 of its atom's shortest bond.", "The values with spin–orbit coupling rest on a further run, with no atom moved and the spins started along c. All the others leave it out.", "The polarisation is averaged over about 0.1 eV.", "Nearly all the compounds of Fr from which the hull is built are copies of like elements' compounds, so a missing competing phase is likelier than usual.", "r²SCAN+rVV10 can give a metal moments that are too large, or that the real one lacks, and can choose the wrong order."], "caution": "Some of these results are doubtful; see the notes after them.", "values": {"magnetic_order": "ferromagnetic", "kind_of_order_is_decided_in_this_method": false, "net_moment_μB_per_formula_unit": 4.0, "magnetisation_T": 0.24, "site_moments_μB": {"Mn": 3.93, "As": -0.12}, "spin_polarisation_at_fermi_level_percent": 100, "whole_band_gap_of_the_insulating_spin_eV": 1.59, "with_spin_orbit": {"sizes_of_spin_moments_μB": {"Mn": 3.93}, "net_spin_moment_μB_per_formula_unit": 4.0}, "without_it_on_the_same_k_points": {"sizes_of_spin_moments_μB": {"Mn": 3.93}, "net_spin_moment_μB_per_formula_unit": 4.0}, "list_of_orders": [{"order": "parallel spins", "energy_meV_per_magnetic_atom": 0}, {"order": "spins opposed in none of the Mn–Mn pairs at 3.35 Å, none at 6.95 Å and half at 8.94 Å", "energy_meV_per_magnetic_atom": 3.9}, {"order": "spins opposed in none of the Mn–Mn pairs at 3.35 Å, none at 6.95 Å and all at 8.94 Å", "energy_meV_per_magnetic_atom": 7.9}, {"order": "spins opposed in none of the Mn–Mn pairs at 3.35 Å, all at 6.95 Å and half at 8.94 Å", "energy_meV_per_magnetic_atom": 48}, {"order": "spins opposed in all of the Mn–Mn pairs at 3.35 Å, none at 6.95 Å and all at 8.94 Å", "energy_meV_per_magnetic_atom": 141}]}, "structure": {"cell": {"a": 6.951, "b": 16.47, "c": 6.695}, "sites": [["Fr", "8j", 0.2246, 0.1758, 0], ["Na", "4a", 0, 0, 0.25], ["Mn", "4b", 0.5, 0, 0.25], ["As", "8j", 0.2019, 0.421, 0]], "relaxed_in": "r²SCAN+rVV10", "starting_structure": "a guess, made by putting other elements into another crystal's structure, with its cell estimated from like compounds, by learned potentials and a fit to DFT's volumes"}, "ground_state": {"method": "r²SCAN+rVV10", "program": "dft", "energy_above_hull_meV_per_atom": 9}, "notes_on_the_results": {"notes": ["By their coarse meshes of k-points, the list's energies can be several meV off.", "The magnetic order is undecided, since the lowest states are too close to rank with confidence. One of them has opposed spins and no net moment, and the values are for another.", "This is the lowest state found from nine collinear starts. The list's distances and energies, per Mn, are from rougher runs with fewer k-points, on the structure relaxed from parallel spins. With the full k-points, and relaxed only where that promised a gain, the best other state of short period (spins opposed in none of the pairs at 3.35 Å, none at 6.95 Å and all at 8.94 Å) lies 5.8 meV per Mn higher. An order that turns over less often, as with two layers up and two down, or unevenly, as with one spin in four, lies closer to parallel spins, at +2.7 meV per Mn with the full k-points, but isn't counted as the best other state. The list leaves out further states, from +92 up.", "It is a half-metal, with its gap in the minority spin."]}}